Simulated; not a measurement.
{"series": "Adsorption of ammonia and the primary amines, RNH2, on β-Si₃N₄(0001) with 6.0 F and 6.0 NH per nm², beyond DFT", "what_changes": "the group R", "about": "These values are gathered from the members' own records, and the series may have further members that aren't given here. A pair of members is compared in the methods that have both. The methods disagree on it if two put it in opposite orders, each by more than any stated margin, and it's otherwise too close to tell if one is within that margin. Signs are counted likewise. A percentage is null where the mean size is within the margin. Agreement between methods doesn't show that they're right.", "quantities": [{"quantity": "adsorption energy, in eV", "methods_and_checks": ["Plane-wave PAW DFT, with one adsorbate in a periodic slab's cell. A learned potential proposed the poses, r²SCAN+rVV10 relaxed the best, and the other functionals took its lowest structure, which they relaxed again on metals and left as it was elsewhere, so another form may be lower in them. Each value is for the lowest structure found in which the adsorbate stays whole, counted from the clean slab and the free adsorbate, and is negative for binding. A member that reacted in every start, or in effect in its lowest structure, is missing. Reactions weren't searched for and no barrier was calculated, so a member with no remark on a lower product may be only metastable too. Members can also differ in their cell, as each one's coverage shows, and unlike surfaces in their slab's thickness and in how fully they're ended. The methods beyond DFT are single points on r²SCAN+rVV10's structures. The RPA takes the whole slab and PBEsol's orbitals, and rSE adds renormalised single excitations. A CCSD(T)-corrected value is RPA+rSE's on the slab, or failing that r²SCAN+rVV10's, plus CCSD(T)'s difference from it on a capped cluster."], "members": [{"member": "NH3", "note": "0.7 per nm²; no bond to the surface; in r²SCAN+rVV10 its class is unchecked against measurements; in CCSD(T) its class is unchecked against measurements", "CCSD(T)-corrected": -0.39, "RPA+rSE": -0.41, "RPA": -0.34, "r²SCAN+rVV10": -0.44, "rev-vdW-DF2": -0.39, "RPBE-D3": -0.41, "HSE06-D3": -0.42, "ωB97M-V": -0.44}, {"member": "aniline", "note": "0.7 per nm²; hydrogen-bonded; in r²SCAN+rVV10 its class is unchecked against measurements; in CCSD(T) its class is unchecked against measurements", "CCSD(T)-corrected": -0.58, "RPA+rSE": -0.59, "RPA": -0.51, "r²SCAN+rVV10": -0.66, "rev-vdW-DF2": -0.58, "RPBE-D3": -0.6, "HSE06-D3": -0.7, "ωB97M-V": -0.69}], "agreement": {"margin": 0.05, "all methods": {"on_each_member's_sign": {"agree": 2, "disagree": 0}, "on_each_pair's_order": {"agree": 1, "disagree": 0}}, "RPA+rSE against CCSD(T)-corrected": {"on_each_member's_sign": {"agree": 2, "disagree": 0}, "on_each_pair's_order": {"agree": 1, "disagree": 0}, "mean_difference": -0.015, "mean_absolute_difference_as_percent_of_the_mean_size": 3.1, "mean_absolute_difference_in_changes_between_members_as_percent_of_their_mean_size": 5.3}, "RPA against CCSD(T)-corrected": {"on_each_member's_sign": {"agree": 2, "disagree": 0}, "on_each_pair's_order": {"agree": 1, "disagree": 0}, "mean_difference": 0.06, "mean_absolute_difference_as_percent_of_the_mean_size": 12.4, "mean_absolute_difference_in_changes_between_members_as_percent_of_their_mean_size": 10.5}, "r²SCAN+rVV10 against CCSD(T)-corrected": {"on_each_member's_sign": {"agree": 2, "disagree": 0}, "on_each_pair's_order": {"agree": 1, "disagree": 0}, "mean_difference": -0.065, "mean_absolute_difference_as_percent_of_the_mean_size": 13.4, "mean_absolute_difference_in_changes_between_members_as_percent_of_their_mean_size": 15.8}, "rev-vdW-DF2 against CCSD(T)-corrected": {"on_each_member's_sign": {"agree": 2, "disagree": 0}, "on_each_pair's_order": {"agree": 1, "disagree": 0}, "mean_difference": 0.0, "mean_absolute_difference_as_percent_of_the_mean_size": 0.0, "mean_absolute_difference_in_changes_between_members_as_percent_of_their_mean_size": 0.0}, "RPBE-D3 against CCSD(T)-corrected": {"on_each_member's_sign": {"agree": 2, "disagree": 0}, "on_each_pair's_order": {"agree": 1, "disagree": 0}, "mean_difference": -0.02, "mean_absolute_difference_as_percent_of_the_mean_size": 4.1, "mean_absolute_difference_in_changes_between_members_as_percent_of_their_mean_size": 0.0}, "HSE06-D3 against CCSD(T)-corrected": {"on_each_member's_sign": {"agree": 2, "disagree": 0}, "on_each_pair's_order": {"agree": 1, "disagree": 0}, "mean_difference": -0.075, "mean_absolute_difference_as_percent_of_the_mean_size": 15.5, "mean_absolute_difference_in_changes_between_members_as_percent_of_their_mean_size": 47.4}, "ωB97M-V against CCSD(T)-corrected": {"on_each_member's_sign": {"agree": 2, "disagree": 0}, "on_each_pair's_order": {"agree": 1, "disagree": 0}, "mean_difference": -0.08, "mean_absolute_difference_as_percent_of_the_mean_size": 16.5, "mean_absolute_difference_in_changes_between_members_as_percent_of_their_mean_size": 31.6}}}]}